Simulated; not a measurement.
{"formula": "Ra2PoBr2", "space_group": "P-3m1", "property": "band gap", "method": {"name": "HSE06, without phonons or spin–orbit coupling, but for the values that name the coupling", "program": "dft", "known_error": "We have no test against measurement on compounds of Po or At, and in our tests on 56 of Tl, Pb or Bi, HSE06 without spin–orbit coupling missed the measured gap by 0.5 eV on average, and was usually too wide."}, "notes": ["The change that spin–orbit coupling makes to the gap is from HSE06 made self-consistent with it.", "In our tests on 16 gaps under 4 eV, HSE06 with the coupling was 0.2 eV narrower than measured on average, and it can be 1 eV narrower in an ionic crystal.", "Coordinates of k are in the reciprocal axes of the conventional cell.", "The remaining notes are on the crystal's structure and ground state.", "Nearly all the compounds of Po and Ra from which the hull is built are copies of like elements' compounds, so a missing competing phase is likelier than usual."], "values": {"band_gap_eV": 3.13, "gap_type": "direct", "valence_top_at": "Γ", "conduction_bottom_at": "Γ", "least_direct_gap_eV": 3.13, "band_gap_with_spin_orbit_eV": 2.45, "least_direct_gap_with_spin_orbit_eV": 2.45}, "structure": {"cell": {"a": 5.375, "c": 8.774}, "sites": [["Ra", "2d", "1/3", "2/3", 0.2331], ["Po", "1a", 0, 0, 0], ["Br", "2d", "1/3", "2/3", 0.6262]], "relaxed_in": "r²SCAN+rVV10", "starting_structure": "a guess, made by putting other elements into another crystal's structure, with its cell estimated from like compounds, by learned potentials and a fit to DFT's volumes"}, "ground_state": {"method": "r²SCAN+rVV10", "program": "dft", "energy_above_hull_meV_per_atom": 27, "band_gap_eV": 2.82, "band_gap_with_spin_orbit_eV": 2.22, "magnetic_order": "none"}, "notes_on_the_results": {"notes": ["The valence bands are as high at a point near k = (0.03, 0, 0.17), to within 0.01 eV."]}, "run_times": {"this_property": ["HSE06 single point with band energies, 2 runs (5 atoms): 14 s (18 k-points, bands at 1 k-point) and 38 s (75 k-points, bands at 6 k-points) on 16 vCPUs (Intel Xeon).", "HSE06+SOC single point with band energies (5 atoms, 18 k-points, bands at 1 k-point): 2.4 min on 32 vCPUs (Intel Xeon).", "Together these used 92 vCPU-minutes."]}}